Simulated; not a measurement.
{"title": "Ge (adatom) + Si (top layer) → Ge (top layer) + Si (adatom), on Si(001)-2×1, strained by −3.0% in its plane", "sort": "incorporation of an adatom", "process": "epitaxy on Si from the vapour, or its doping, pretreatment or contamination", "equation": "Ge (adatom) + Si (top layer) → Ge (top layer) + Si (adatom)", "surface": "Si(001)-2×1, strained by −3.0% in its plane: rows of dimers, eight to a cell. It is clean.", "series": [{"series": "incorporation of an adatom, as the strain changes (dopant: Ge; crystal: Si; face: (001)-2×1; cover: none)", "what_changes": "the strain", "here": "strained by −3.0% in its plane"}, {"series": "incorporation of an adatom, as the dopant changes (crystal: Si; face: (001)-2×1; cover: none; strain: strained by −3.0% in its plane)", "what_changes": "the dopant", "here": "Ge"}], "method": {"slab": "The slab has 7 atomic layers, and was built, before its strain, at the bulk's r²SCAN+rVV10 lattice constants. Its lowest two layers are held, as is the underside's ending of H. The top's reconstruction and cover were chosen, and weren't tested against others. For this record DFT relaxed all but the 64 held atoms of the slab's 145 (GeSi₁₁₂H₃₂), in a periodic cell of 14.91 by 14.91 Å at 90° (2.22 nm²) that is 25 Å high.", "dft": "Plane-wave PAW DFT in our DFT code, with a cutoff of 510 eV (around which the plane waves fade out), the single k-point (0.25, 0.25), Gaussian smearing of 0.02 eV and a dipole correction. Structures were converged on r²SCAN+rVV10's own forces, to 0.03 eV/Å unless a doubt says otherwise, by our optimiser, in which a learned potential only chooses the next point. Each energy is then a single point with a search for lower electronic states, magnetic ones included. The values in HSE06-D3(BJ), rev-vdW-DF2 and RPBE are such single points on r²SCAN+rVV10's structures, and not those methods' own minima or saddles. RPBE has no dispersion term, so can put a state that dispersion binds, as it does a large adsorbed molecule, far too high.", "search": "Where a state's sites or forms were searched, that was done with the potential PET-MAD (PET-MAD-S 1.6, learned from r²SCAN without spin), with D3(BJ) added. DFT relaxed the lowest few, and its lowest is given, passing over any that were seen to have split or swapped atoms. A lower form may exist."}, "known_errors": ["This sort of energy hasn't been checked against measurements.", "On our structures, mostly of non-metals, VASP's single points repeated 133 of r²SCAN+rVV10's barriers to 0.008 eV on average (1% of their mean size), and 159 reaction energies to 0.012 eV (1%). A finer k-mesh moved such values by under 0.01 eV on average (under 1%), and by 0.17 eV at most.", "Energies are electronic ones, extrapolated to no smearing, with no zero-point, thermal or entropy terms and no spin–orbit coupling. They hold for this slab and coverage, and the slab's size wasn't varied for this case."], "values": [{"quantity": "incorporation energy", "definition": "The change in energy as an adatom of Ge and one Si atom of the top layer swap roles, which is negative where that is favoured. Each adatom is in the lowest place that was found near the site, other than those in which it enters the lattice, which can be lower. No path between the two was calculated.", "eV": {"r²SCAN+rVV10": 0.05, "HSE06-D3(BJ)": 0.07, "rev-vdW-DF2": 0.08, "RPBE": 0.09}, "agreement": "The slab's 3 methods with dispersion agree on the sign, and span 0.03 eV. RPBE, without dispersion, has the same sign as r²SCAN+rVV10."}], "notes": ["HSE06-D3(BJ)'s values are less sure, since the program warned of the state “Ge as an adatom” and the state “Ge in the top layer, and the Si atom that it displaced as an adatom nearby” (dispersion reference change)."], "states": {"about": "All of these are r²SCAN+rVV10's, unless a key names another method. An atom's number is its place in the cell, and a bonded neighbour is any atom within about 1.3 times the sum of the covalent radii, which at a saddle can be a mere contact. Bader's charges are left out where their basins were doubtful, and on a slab with covalent bonds between like atoms, where their signs can mislead. Löwdin's are on another scale, and are too positive by the electrons that their orbitals miss, as their mean shows. A slab's gap and edges are those of the whole thin slab at its k-points, surface states and underside included, so they aren't the material's own. Those points omit Γ, so they can overstate even the slab's gap, and serve only to compare states. The dipole is the whole cell's, and is positive where its positive end is on top.", "each": [{"state": "Ge as an adatom", "formula": "GeSi₁₁₂H₃₂", "forms_relaxed_by_dft": 5, "bonded_neighbours_Å": {"Ge145": "Si6 2.42, Si10 2.47, Si22 2.50", "Si11": "Si23 2.30, Si27 2.30, Si12 2.34"}, "loewdin_charges_e": {"Ge145": 0.01, "Si11": 0.26, "mean of all atoms": 0.04}, "gap_eV": {"r²SCAN+rVV10": 0.72, "HSE06-D3(BJ)": 1.09}, "band_edges_from_the_vacuum_eV": {"r²SCAN+rVV10": {"highest_filled": -5.29, "lowest_empty": -4.57}, "HSE06-D3(BJ)": {"highest_filled": -5.44, "lowest_empty": -4.35}}, "dipole_e_Å": -0.22, "positions_Å": "Si6 2.84 3.85 15.20; Si10 3.08 7.35 15.31; Si11 8.43 7.46 14.71; Si12 10.64 7.44 15.51; Si22 3.67 5.62 13.75; Si23 7.51 5.48 13.97; Si27 7.56 9.45 13.97; Ge145 4.41 5.44 16.14"}, {"state": "Ge in the top layer, and the Si atom that it displaced as an adatom nearby", "formula": "GeSi₁₁₂H₃₂", "forms_relaxed_by_dft": 8, "bonded_neighbours_Å": {"Si145": "Si10 2.34, Si14 2.38, Si26 2.39", "Ge11": "Si23 2.44, Si27 2.44, Si12 2.45"}, "loewdin_charges_e": {"Si145": 0.02, "Ge11": -0.14, "mean of all atoms": 0.04}, "gap_eV": {"r²SCAN+rVV10": 0.71, "HSE06-D3(BJ)": 1.08}, "band_edges_from_the_vacuum_eV": {"r²SCAN+rVV10": {"highest_filled": -5.29, "lowest_empty": -4.58}, "HSE06-D3(BJ)": {"highest_filled": -5.45, "lowest_empty": -4.37}}, "dipole_e_Å": -0.22, "positions_Å": "Si10 2.82 7.59 15.20; Ge11 7.93 7.48 15.64; Si12 10.21 7.44 14.74; Si14 3.06 11.06 15.30; Si23 7.53 5.73 13.99; Si26 3.70 9.35 13.74; Si27 7.49 9.21 13.98; Si145 4.31 9.18 16.05"}]}, "run_times": ["relaxations with the learned potential PET-MAD and D3(BJ), 2 runs (145 atoms): 276 to 329 s each on 8 vCPUs (AMD EPYC, Intel Xeon).", "r²SCAN+rVV10 relaxation in our DFT code, with the learned potential PET-MAD choosing the steps, 13 runs (145 atoms): 49 to 137 s each on 16 vCPUs (AMD EPYC, Intel Xeon).", "r²SCAN+rVV10 single point in our DFT code, with a search for lower electronic states, 13 runs (145 atoms): 121 to 1,991 s each on 16 vCPUs (AMD EPYC, Intel Xeon).", "rev-vdW-DF2 single point in our DFT code, with a search for lower electronic states, 2 runs (145 atoms): 56 to 111 s each on 16 vCPUs (AMD EPYC, Intel Xeon).", "RPBE single point in our DFT code, with a search for lower electronic states, 2 runs (145 atoms): 48 to 72 s each on 16 vCPUs (AMD EPYC).", "HSE06-D3(BJ) single point in our DFT code, with a search for lower electronic states, 2 runs (145 atoms): 766 to 1,653 s each on 16 vCPUs (Intel Xeon, Intel Xeon 6975P-C)."]}